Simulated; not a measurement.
{"property": "nucleation of a metal on a surface: a small cluster, flat against heaped", "metal": "Ta", "atoms": 6, "substrate": "monolayer MoTe₂", "series": ["Ta clusters on monolayer MoTe₂, by the number of atoms", "Clusters of 6 atoms on monolayer MoTe₂, by the metal", "Clusters of 6 Ta atoms, by the substrate"], "slab": "It's one free-standing layer. Its cell has 48 atoms.", "method": "Plane-wave PAW DFT, with a dipole correction, a 2×2 k-mesh and 0.03 eV of Gaussian smearing, from which the energies are extrapolated to none. r²SCAN+rVV10 (cutoff 450 eV) chose the structures. PBEsol (420 eV) and rev-vdW-DF2 (420 eV) relaxed those again wherever they give a value, with no wider search. Each of these has its own lattice constant. HSE06+D3(BJ) (420 eV) gives single points on r²SCAN+rVV10's structures. In the DFT code each final energy had a search for lower electronic states with collinear spins, which doesn't try every magnetic order. There is no spin–orbit, zero-point or thermal term, and no vibrations were calculated. The free atom is in each method's lowest state, which needn't be the real atom's.", "search": "The learned potentials PET-MAD-S v1.6.0 and PET-OMat-S v1.0.0 (with D3) and a third one relaxed 510 random, grown and altered starts, and any that split or came within 4.3 Å of its periodic image was dropped. r²SCAN+rVV10 at 450 eV on a 1×1 k-mesh shifted off Γ began to relax 23 of their low structures, and went on with 3, of which 2 had the full settings. A potential also chose some of the relaxations' steps, but every structure here ends on DFT's own forces (at most 0.06 eV/Å, or 0.08 in the other relaxed methods).", "definitions": "A cluster is heaped if an atom sits on top of others, or stands over 1.2 Å above one and clearly further from the slab, so an upright one counts. Any other is called flat, and can be tilted, puckered or even three-dimensional. Either may be a saddle. One under which a bond of the slab has parted counts apart, as reacted. Reactions, alloying and defects weren't searched for. But for their difference, the energies are of the lower of flat and heaped, and a positive binding is a gain.", "known_errors": "This method missed our own marks against measurements. In r²SCAN+rVV10, dimers' binding on metals had a median error of 47% (0.09 eV; always guessing the measured median gives 34%), too strong in 6 of 14, with the right sign in 10 of 11 changes over 0.1 eV. Lone atoms' binding, nearly all on metals, had a median error of 26% (0.53 eV; always guessing the measured median gives 15%), too strong in 21 of 26, with the right sign in 48 of 62 changes over 0.1 eV. Whether the flat cluster of six is the lower gave the observed wetting in 50 of 59 pairs, and wrongly said 'wets' in 9 and 'does not wet' in 0, while guessing that metals alone are wetted gets 50. No nitride, silica or passivated face was among these. A search of twice the effort from another seed, on 25 random pairs of this sort, ended over 0.1 eV lower for 8 of 129 structures and as much higher for 1 (by at most 1.2 eV, or 11% of that one's binding against free atoms). It found 6 forms that the first hadn't, and missed 3. With a denser mesh (and a metal one layer thicker) or a wider sheet, the binding per atom of 12 clusters of four against free atoms moved by at most 0.09 eV (2%). Heaped less flat moved by at most 0.11 eV (10% of its mean size), but for one case whose new search missed the lowest heap, by 2.0 eV.", "doubts": ["Some of these results are doubtful; see the notes after them."], "note": "Its flat form's atoms differ in height by 1.0 Å, so that form isn't a level layer.", "energies_eV": {"heaped less flat, for the whole cluster (positive if flat is lower)": {"r²SCAN+rVV10": -3.23, "PBEsol": -3.22, "rev-vdW-DF2": -3.25, "HSE06+D3(BJ)": -2.91}, "binding per atom, against lone adatoms": {"r²SCAN+rVV10": 3.03, "HSE06+D3(BJ)": 2.89}, "binding of the last atom, against a lone adatom": {"r²SCAN+rVV10": 4.15}, "energy per atom over the bulk metal": {"r²SCAN+rVV10": 2.84, "PBEsol": 2.71, "rev-vdW-DF2": 2.64}, "binding per atom, against free atoms": {"r²SCAN+rVV10": 5.46, "PBEsol": 6.22, "rev-vdW-DF2": 5.62, "HSE06+D3(BJ)": 5.42}, "binding against two clusters, of 4 and 2 atoms": {"r²SCAN+rVV10": 6.03, "PBEsol": 6.2, "rev-vdW-DF2": 6.18, "HSE06+D3(BJ)": 5.09}, "binding against two clusters, of 3 and 3 atoms": {"r²SCAN+rVV10": 5.95, "PBEsol": 6.02, "rev-vdW-DF2": 6.17}}, "agreement_on_the_sign": {"heaped less flat, for the whole cluster (positive if flat is lower)": "all 4 methods agree", "binding per atom, against lone adatoms": "all 4 methods agree"}, "structures_in_r²SCAN+rVV10": {"surface_cell_ang": [[14.16, 0.0], [7.08, 12.26]], "flat": {"shape": "three-dimensional", "raised_atoms": 0, "distances_between_neighbours_ang": [2.48, 2.5, 2.54, 2.55, 2.56, 2.6, 2.65, 2.7, 2.79], "each_atom's_nearest_in_the_slab_ang": ["Te 2.75", "Te 2.74, Te 2.77, Te 2.88", "Te 2.70, Te 2.71, Te 2.83", "Te 2.81", "Te 2.93", "Te 2.87, Te 3.20"], "heights_over_the_clean_slab's_highest_atom_but_H_ang": [2.55, 1.72, 1.72, 2.74, 2.51], "largest_move_of_a_slab_atom_but_H_ang": 0.25, "bader_charge_e": 1.69, "atoms'_Hirshfeld_moments_muB": [0.0, -1.1, -0.7, -0.2, 0.1, 0.3], "moment_of_the_cell_muB": -2.0, "highest_filled_and_lowest_empty_level_on_the_mesh_from_the_vacuum_eV": [-4.01, -3.73], "binding_within_the_cluster_lifted_off_and_frozen_eV": 22.9, "binding_of_that_frozen_cluster_to_the_slab_eV": 6.66, "distance_to_its_periodic_image_ang": 7.6, "atoms_from_its_middle_ang": ["Ta -2.08 0.50 0.21", "Ta -1.65 2.83 -0.61", "Ta 1.66 -2.84 -0.61", "Ta -0.33 -1.34 0.42", "Ta 0.32 1.38 0.41", "Ta 2.07 -0.53 0.17"], "nearest_slab_atoms_ang": ["Te -0.25 -1.97 -2.32", "Te 3.59 -1.92 -2.28", "Te -1.91 0.87 -2.50", "Te 0.05 4.16 -2.34", "Te 1.71 -5.13 -2.28", "Te 1.63 1.04 -2.19", "Te -3.64 4.12 -2.24"]}, "heaped": {"shape": "three-dimensional", "raised_atoms": 3, "distances_between_neighbours_ang": [2.6, 2.6, 2.6, 2.61, 2.61, 2.61, 2.61, 2.61, 2.61, 3.0, 3.0, 3.01], "each_atom's_nearest_in_the_slab_ang": ["Te 2.73, Te 2.73, Te 2.95", "Te 3.98", "Te 3.97", "Te 2.73, Te 2.73, Te 2.96", "Te 3.97", "Te 2.73, Te 2.73, Te 2.96"], "heights_over_the_clean_slab's_highest_atom_but_H_ang": [1.84, 3.88, 3.88, 1.84, 3.88, 1.84], "largest_move_of_a_slab_atom_but_H_ang": 0.12, "bader_charge_e": 1.47, "atoms'_Hirshfeld_moments_muB": [-0.3, -0.2, -0.2, -0.3, -0.2, -0.3], "moment_of_the_cell_muB": -2.0, "highest_filled_and_lowest_empty_level_on_the_mesh_from_the_vacuum_eV": [-3.63, -3.27], "binding_within_the_cluster_lifted_off_and_frozen_eV": 26.66, "binding_of_that_frozen_cluster_to_the_slab_eV": 6.13, "distance_to_its_periodic_image_ang": 11.2, "atoms_from_its_middle_ang": ["Ta 0.00 -1.73 -1.02", "Ta 1.30 -0.75 1.02", "Ta -1.30 -0.75 1.02", "Ta -1.50 0.87 -1.02", "Ta 0.00 1.50 1.02", "Ta 1.50 0.86 -1.02"], "nearest_slab_atoms_ang": ["Te -1.87 -1.08 -2.90", "Te 1.87 -1.08 -2.90", "Te 0.00 2.16 -2.89", "Te 0.00 -4.09 -2.80", "Te -3.54 2.04 -2.81", "Te 3.54 2.04 -2.80"]}}, "states_in_HSE06+D3(BJ)": {"flat": {"moment_of_the_cell_muB": -2.0, "highest_filled_and_lowest_empty_level_on_the_mesh_from_the_vacuum_eV": [-4.01, -3.5]}, "heaped": {"moment_of_the_cell_muB": -2.0, "highest_filled_and_lowest_empty_level_on_the_mesh_from_the_vacuum_eV": [-3.69, -3.08]}, "clean slab": {"band_edges_from_the_vacuum_on_a_3x3_mesh_through_Gamma_eV": [-5.21, -3.7]}, "D3's_part_of_heaped_less_flat_which_can_jump_with_coordination_eV": 0.49}, "lone_adatom": {"binding_against_the_free_atom_eV": {"r²SCAN+rVV10": 2.44, "HSE06+D3(BJ)": 2.53}, "in_r²SCAN+rVV10": {"each_atom's_nearest_in_the_slab_ang": ["Te 2.68, Te 2.68, Te 2.68"], "heights_over_the_clean_slab's_highest_atom_but_H_ang": [1.62], "largest_move_of_a_slab_atom_but_H_ang": 0.14, "bader_charge_e": 0.6, "atoms'_Hirshfeld_moments_muB": [2.8], "moment_of_the_cell_muB": 5.0, "highest_filled_and_lowest_empty_level_on_the_mesh_from_the_vacuum_eV": [-4.37, -3.73]}}, "free_atom's_unpaired_electrons": {"r²SCAN+rVV10": 3.0, "PBEsol": 3.0, "rev-vdW-DF2": 3.0, "HSE06+D3(BJ)": 3.0}, "bulk_metal_cohesive_energy_eV": {"r²SCAN+rVV10": 8.31, "PBEsol": 8.93, "rev-vdW-DF2": 8.26}, "clean_slab_in_r²SCAN+rVV10": {"band_edges_from_the_vacuum_on_a_3x3_mesh_through_Gamma_eV": [-5.07, -3.9]}, "other_runs": "Those of the lone adatom, the clean slab and the other references are in this pair's record of two atoms, and each smaller cluster's in its own.", "notes_on_the_results": {"doubts": ["With 1 and 3 Ta a reacted structure lies lower in r²SCAN+rVV10, so the intact ones that the energies use are only metastable.", "The program questioned the state or energy of the lone adatom in r²SCAN+rVV10 (unconfirmed_state), the flat cluster in r²SCAN+rVV10 (reoriented_spins), the heaped cluster in r²SCAN+rVV10 (unconfirmed_state), the heaped cluster in PBEsol (unconfirmed_state) and the heaped cluster in HSE06+D3(BJ) (unconfirmed_state)."]}, "run_times": ["relaxations with a learned potential, and not DFT, 5 runs (54 atoms): 1 to 38 s each on one shared H100.", "search for a cluster's structures on the learned potential PET-MAD-S v1.6.0 (54 atoms): 205 s on 8 vCPUs (Intel Xeon).", "search for a cluster's structures on the learned potential PET-OMat-S v1.0.0 (54 atoms): 201 s on 8 vCPUs (Intel Xeon).", "r²SCAN+rVV10 points of a first look at a cluster, in the DFT code, 8 runs (54 atoms): 320 to 1,221 s each on 8 vCPUs (AMD EPYC, AMD EPYC 9755, Intel Xeon).", "r²SCAN+rVV10 points of a first look at a cluster (first steps chosen on PET-MAD-S v1.6.0, corrected to them), in the DFT code, 9 runs (54 atoms): 387 to 837 s each on 8 vCPUs (AMD EPYC, AMD EPYC 9755, Intel Xeon).", "r²SCAN+rVV10 points of a first look at a cluster (first steps chosen on PET-OMat-S v1.0.0, corrected to them), in the DFT code, 6 runs (54 atoms): 422 to 584 s each on 8 vCPUs (AMD EPYC, AMD EPYC 9755, Intel Xeon).", "r²SCAN+rVV10 points that relax a cluster (first steps chosen on PET-OMat-S v1.0.0, corrected to them), in the DFT code, 2 runs (54 atoms): 197 to 599 s each on 8 vCPUs (AMD EPYC, Intel Xeon).", "r²SCAN+rVV10 points that relax a cluster, in the DFT code (54 atoms): 1,041 s on 8 vCPUs (AMD EPYC).", "r²SCAN+rVV10 points that relax a cluster, with the search for lower states (first steps chosen on PET-OMat-S v1.0.0, corrected to them), in the DFT code, 2 runs (54 atoms): 2,158 to 2,442 s each on 16 vCPUs (AMD EPYC, Intel Xeon).", "PBEsol points that relax a cluster, with the search for lower states (first steps chosen on PET-OMat-S v1.0.0, corrected to them), in the DFT code, 2 runs (54 atoms): 548 to 876 s each on 16 vCPUs (AMD EPYC, Intel Xeon).", "rev-vdW-DF2 points that relax a cluster, with the search for lower states (first steps chosen on PET-OMat-S v1.0.0, corrected to them), in the DFT code, 2 runs (54 atoms): 462 to 728 s each on 16 vCPUs (AMD EPYC).", "HSE06+D3(BJ) single point of a cluster on its slab, with the search for lower states, in the DFT code (54 atoms): 279 s on one H100.", "r²SCAN+rVV10 single points of a cluster lifted off its slab, with the search for lower states, in the DFT code, 2 runs (6 atoms): 286 to 652 s each on 8 vCPUs (AMD EPYC, AMD EPYC 9755).", "HSE06+D3(BJ) single point of a cluster on its slab, with the search for lower states, in the DFT code (54 atoms): 6,671 s on 32 vCPUs (AMD EPYC 9755)."]}